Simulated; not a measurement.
{"material": "I4₁/amd ZrSiO₄(100) on F-43m CdSe(110)", "family": "junctions of semiconductors and insulators", "design": {"substrate": "CdSe F-43m", "film": "ZrSiO4", "fit": 1}, "method": "One abrupt interface between two stoichiometric slabs in vacuum, at 0 K, with the film strained to the substrate. Indices are on the axes of each space group's standard setting. Each crystal was relaxed beforehand in r²SCAN+rVV10 in VASP. The learned potential PET-MAD ranked its faces and endings, and with D3 chose the arrangement, and but for magnetic metals and some other magnets set the film's thinning and inner displacements and each slab's far face, which DFT holds as they are. r²SCAN+rVV10 in our DFT code (PAW, 480 eV, dipole correction) relaxed up to 6 Å on each side of the interface, and the same atoms of each slab alone, for up to three pairs of endings. The values are those of the pair with the highest work of separation less the cost of its two cuts, which is the potential's less what the bare slabs gain in DFT. Band edges are those of the unstrained bulk crystals in HSE06, plus any spin–orbit shift from r²SCAN in VASP, lined up by the atoms' potentials in each slab's middle, and followed to the interface along any field there.", "check_against_measurements": {"summary": "The valence offsets were compared with published measurements on 103 pairs, whatever face was measured, and the conduction offsets on 40, many of them derived from measured gaps. They were 0.91 and 0.93 eV off (root mean square). Half of the valence offsets were within 0.38 eV, but 19 missed by over 1 eV, and the worst by 3.9 eV. Sorted afterwards, those with a face that is said to be made neutral by a partly filled plane, or with a warning of a field, did no better than predicting no change, and those with a gap of over 6 eV were about 1.2 eV off. The work and the dipole are unchecked. About a fifth of the library was added after this comparison: most of its magnets, ordered alloys and semimetals, every crystal of over 24 atoms, and those with Pr, Nd or a noble gas.", "properties": {"valence offset": {"bar": "missed, with a mean error in a change of 0.92 eV, against a bar of 0.35 and 1.76 for predicting no change", "least_change_taken_as_resolved": "0.95 eV"}, "conduction offset": {"bar": "missed, with a mean error in a change of 0.70 eV, against a bar of 0.35 and 1.42 for predicting no change", "least_change_taken_as_resolved": "0.95 eV"}}}, "known_limit": "Our DFT code often warns that a k-mesh, which is shifted off Γ, lacks the crystal's symmetry. For 107 bulk crystals with that warning, the HSE06 gaps were within 0.1 eV of VASP's. Its effect on the slabs is untested.", "warnings": ["Nothing tests how far the two crystals would react in time, or whether this interface could be grown. Other faces, endings or oxygen contents can give very different values."], "substrate": {"formula": "CdSe", "space_group": "F-43m", "lattice_lengths_A": [6.111, 6.111, 6.111], "face": "(110)", "cells_in_the_ending": 1, "outer_planes_before_relaxing": "CdSe, CdSe at 2.2 Å", "on_the_relaxed_bare_face": "each element's outermost atom lies at a depth of 0.0 Å for Se and 0.7 Å for Cd", "hse06_gap_eV": 1.39, "r2scan_rvv10_gap_without_spin_orbit_coupling_eV": 1.01, "spin_orbit_coupling_included": true, "bare_ionisation_energy_eV": 6.18, "bare_electron_affinity_eV": 4.79}, "film": {"formula": "ZrSiO4", "space_group": "I4_1/amd", "lattice_lengths_A": [6.605, 6.605, 5.99], "face": "(100)", "cells_in_the_ending": 1, "outer_planes_before_relaxing": "O₂, Zr₂Si₂O₄ at 1.2 Å, O₂ at 2.4 Å", "on_the_relaxed_bare_face": "each element's outermost atom lies at a depth of 0.0 Å for O, 1.0 Å for Si and 1.2 Å for Zr", "note": "The lattice lengths are the unstrained crystal's, and the bare levels the strained film's.", "hse06_gap_eV": 6.49, "r2scan_rvv10_gap_without_spin_orbit_coupling_eV": 5.27, "spin_orbit_coupling_included": true, "bare_ionisation_energy_eV": 8.99, "bare_electron_affinity_eV": 2.5}, "fit": "2 cells of ZrSiO₄(100) on 3 of CdSe(110), with [001] along [001], in 79.2 Å² and 210 atoms; the film is strained by +2.0% and −1.9% in the plane and −0.2% along its normal", "values": {"valence_offset_eV": -2.79, "conduction_offset_eV": 2.31, "work_of_separation_J_per_m2": 0.84, "shortest_distance_across_A": 2.24, "interface_dipole_eV": 0.02, "alignment": "straddling (type I), with the lower conduction edge in CdSe and the higher valence edge in CdSe"}, "standard_errors": {}, "definitions": {"valence_offset_eV": "The film's valence edge less the substrate's.", "conduction_offset_eV": "The film's conduction edge less the substrate's.", "work_of_separation_J_per_m2": "The energy to part the interface into two relaxed slabs, with the film still strained.", "shortest_distance_across_A": "The shortest distance between an atom of the substrate and one of the film.", "interface_dipole_eV": "How far joining raises the film's levels against the substrate's, from where a common vacuum level puts them."}, "search": ["the learned potential PET-MAD, with D3's dispersion, relaxed 32 placings, and has a work of separation of 0.89 J/m² for this one", "CdSe ends, before relaxing and in one cell of its face, in CdSe, CdSe at 2.2 Å", "ZrSiO₄ ends, before relaxing and in one cell of its face, in O₂, Zr₂Si₂O₄ at 1.2 Å, O₂ at 2.4 Å"], "other_endings": [], "bonding": "shortest distance across 2.24 Å (O–Cd, the film's atom first); contacts within 1.17 times their covalent radii and 0.7 Å of both atoms' shortest: O–Cd 5.0 per nm² at 2.24–2.44 Å, Zr–Se 3.8 per nm² at 2.86–3.14 Å", "structure": {"cell_A": [[0.0, 6.111, 0.0], [-12.963, 0.0, 0.0], [0.0, 0.0, 56.0]], "symbols": "Cd Se Cd Se Cd Se Cd Se Cd Se Cd Se Cd Se Cd Se Cd Se Cd Se Cd Se Cd Se Cd Se Cd Se Cd Se Cd Se Cd Se Cd Se Cd Se Cd Se Cd Se Cd Se Cd Se Cd Se Cd Se Cd Se Cd Se Cd Se Cd Se Cd Se Cd Se Cd Se Cd Se O O Zr Zr Si Si O O O O O O O O Zr Zr Si Si O O O O O O O O Zr Zr Si Si O O O O O O O O Zr Zr Si Si O O O O O O O O Zr Zr Si Si O O O O O O O O Zr Zr Si Si O O O O O O O O Zr Zr Si Si O O O O O O O O Zr Zr Si Si O O O O O O O O Zr Zr Si Si O O O O O O O O Zr Zr Si Si O O O O O O O O Zr Zr Si Si O O O O O O O O Zr Zr Si Si O O O O O O", "substrate_atoms": 66, "positions_from_the_learned_potential_A": [[-8.64, 0.48, 7.63], [-6.48, 1.69, 6.9], [-6.48, 3.07, 9.12], [-8.64, 4.6, 9.29], [-8.64, 0.04, 11.45], [-6.48, 1.57, 11.36], [-6.48, 3.06, 13.56], [-8.64, 4.58, 13.56], [-8.64, 0.0, 15.72], [-6.48, 1.53, 15.72], [-6.48, 3.06, 17.88], [-8.64, 4.58, 17.88], [-8.64, 0.0, 20.04], [-6.48, 1.53, 20.04], [-6.48, 3.06, 22.2], [-8.64, 4.58, 22.2], [-8.62, 0.04, 24.34], [-6.47, 1.56, 24.38], [-6.52, 3.05, 26.6], [-8.67, 4.54, 26.42], [-8.74, 5.98, 28.59], [-6.61, 1.59, 28.74], [-4.32, 0.48, 7.63], [-2.15, 1.69, 6.9], [-2.16, 3.07, 9.12], [-4.32, 4.6, 9.29], [-4.32, 0.04, 11.45], [-2.16, 1.57, 11.36], [-2.16, 3.06, 13.56], [-4.32, 4.58, 13.56], [-4.32, 0.0, 15.72], [-2.16, 1.53, 15.72], [-2.16, 3.06, 17.88], [-4.32, 4.58, 17.88], [-4.32, 0.0, 20.04], [-2.16, 1.53, 20.04], [-2.16, 3.06, 22.2], [-4.32, 4.58, 22.2], [-4.33, 0.0, 24.35], [-2.18, 1.54, 24.36], [-2.12, 3.04, 26.57], [-4.32, 4.55, 26.48], [-4.28, 0.24, 28.33], [-1.99, 1.56, 28.7], [-12.96, 0.48, 7.63], [-10.8, 1.69, 6.9], [-10.8, 3.07, 9.12], [-12.96, 4.6, 9.29], [-12.96, 0.04, 11.45], [-10.8, 1.57, 11.36], [-10.8, 3.06, 13.56], [0.0, 4.58, 13.56], [0.0, 0.0, 15.72], [-10.8, 1.53, 15.72], [-10.8, 3.06, 17.88], [0.0, 4.58, 17.88], [0.0, 0.0, 20.04], [-10.8, 1.53, 20.04], [-10.8, 3.06, 22.2], [0.0, 4.58, 22.2], [-0.01, 0.04, 24.35], [-10.8, 1.52, 24.34], [-10.81, 3.03, 26.53], [-12.95, 4.54, 26.44], [-12.88, 5.81, 28.71], [-10.85, 1.5, 28.63], [-4.56, 1.37, 49.1], [-7.8, 2.34, 49.1], [-7.8, 4.06, 47.89], [-4.56, 5.75, 47.89], [-4.56, 2.58, 48.05], [-7.8, 1.12, 48.05], [-5.73, 3.74, 48.07], [-6.62, 6.07, 48.06], [-3.38, 3.74, 48.07], [-2.49, 6.07, 48.07], [-7.8, 2.11, 46.7], [-4.55, 1.6, 46.7], [-7.8, 4.56, 45.86], [-4.56, 5.26, 45.86], [-4.56, 1.12, 44.65], [-7.8, 2.59, 44.65], [-7.8, 5.65, 44.65], [-4.56, 4.16, 44.65], [-2.52, 0.63, 44.64], [-3.35, 3.07, 44.64], [-6.59, 0.63, 44.65], [-5.76, 3.07, 44.65], [-4.56, 5.23, 43.43], [-7.8, 4.58, 43.43], [-4.56, 1.53, 42.57], [-7.79, 2.18, 42.57], [-7.8, 4.15, 41.35], [-4.56, 5.66, 41.35], [-4.55, 2.6, 41.35], [-7.8, 1.1, 41.35], [-5.75, 3.7, 41.35], [-6.6, 0.01, 41.35], [-3.35, 3.7, 41.35], [-2.52, 0.0, 41.35], [-7.8, 2.18, 40.13], [-4.56, 1.53, 40.13], [-7.8, 4.59, 39.27], [-4.55, 5.23, 39.27], [-4.56, 1.1, 38.06], [-7.8, 2.61, 38.06], [-7.8, 5.66, 38.06], [-4.56, 4.16, 38.05], [-2.51, 0.65, 38.06], [-3.36, 3.06, 38.05], [-6.6, 0.65, 38.06], [-5.76, 3.06, 38.06], [-4.56, 5.23, 36.84], [-7.8, 4.58, 36.84], [-4.56, 1.53, 35.98], [-7.79, 2.18, 35.98], [-7.8, 4.15, 34.78], [-4.55, 5.67, 34.79], [-4.56, 2.62, 34.79], [-7.8, 1.11, 34.76], [-5.76, 3.71, 34.77], [-6.6, 0.02, 34.75], [-3.35, 3.71, 34.78], [-2.51, 0.02, 34.76], [-7.81, 2.2, 33.54], [-4.55, 1.54, 33.57], [-7.82, 4.58, 32.71], [-4.54, 5.23, 32.74], [-4.57, 1.1, 31.59], [-7.78, 2.66, 31.49], [-7.78, 5.66, 31.49], [-4.55, 4.21, 31.45], [-2.53, 0.66, 31.58], [-3.38, 3.07, 31.4], [-6.6, 0.66, 31.64], [-5.75, 3.09, 31.5], [-4.56, 5.37, 30.33], [-1.26, 4.6, 30.26], [-11.04, 1.37, 49.1], [-1.32, 2.34, 49.1], [-1.32, 4.06, 47.89], [-11.04, 5.75, 47.89], [-11.04, 2.58, 48.05], [-1.32, 1.12, 48.05], [-12.21, 3.74, 48.07], [-0.14, 6.07, 48.06], [-9.87, 3.74, 48.07], [-8.97, 6.07, 48.07], [-1.32, 2.11, 46.7], [-11.04, 1.6, 46.7], [-1.32, 4.56, 45.86], [-11.04, 5.26, 45.86], [-11.04, 1.12, 44.65], [-1.32, 2.59, 44.65], [-1.32, 5.65, 44.65], [-11.04, 4.16, 44.65], [-9.0, 0.63, 44.64], [-9.84, 3.07, 44.64], [-0.11, 0.63, 44.65], [-12.24, 3.07, 44.65], [-11.04, 5.23, 43.43], [-1.31, 4.58, 43.43], [-11.04, 1.53, 42.57], [-1.31, 2.18, 42.57], [-1.31, 4.15, 41.35], [-11.04, 5.66, 41.35], [-11.04, 2.6, 41.35], [-1.32, 1.1, 41.35], [-12.23, 3.7, 41.35], [-0.12, 0.01, 41.35], [-9.84, 3.7, 41.35], [-9.0, 0.0, 41.35], [-1.32, 2.18, 40.13], [-11.04, 1.53, 40.13], [-1.32, 4.59, 39.27], [-11.03, 5.23, 39.27], [-11.04, 1.1, 38.06], [-1.32, 2.61, 38.06], [-1.31, 5.66, 38.06], [-11.04, 4.16, 38.05], [-8.99, 0.65, 38.06], [-9.84, 3.06, 38.05], [-0.11, 0.65, 38.06], [-12.24, 3.06, 38.06], [-11.04, 5.23, 36.84], [-1.31, 4.58, 36.84], [-11.04, 1.53, 35.98], [-1.31, 2.18, 35.98], [-1.31, 4.15, 34.77], [-11.04, 5.66, 34.76], [-11.04, 2.6, 34.75], [-1.31, 1.11, 34.75], [-12.24, 3.7, 34.74], [-0.11, 0.01, 34.74], [-9.84, 3.7, 34.76], [-9.0, 0.01, 34.75], [-1.32, 2.2, 33.53], [-11.03, 1.52, 33.53], [-1.33, 4.57, 32.69], [-11.03, 5.22, 32.67], [-11.04, 1.06, 31.46], [-1.33, 2.65, 31.46], [-1.34, 5.66, 31.47], [-11.04, 4.15, 31.42], [-8.96, 0.69, 31.39], [-9.83, 3.05, 31.44], [-0.14, 0.68, 31.41], [-12.23, 3.02, 31.42], [-11.09, 5.24, 30.24], [-7.83, 4.61, 30.26]], "relaxed_positions_A": [[-8.64, 0.48, 7.63], [-6.48, 1.69, 6.9], [-6.48, 3.07, 9.12], [-8.64, 4.6, 9.29], [-8.64, 0.04, 11.45], [-6.48, 1.57, 11.36], [-6.48, 3.06, 13.56], [-8.64, 4.58, 13.56], [-8.64, 0.0, 15.72], [-6.48, 1.53, 15.72], [-6.48, 3.06, 17.88], [-8.64, 4.58, 17.88], [-8.64, 0.0, 20.04], [-6.48, 1.53, 20.04], [-6.48, 3.06, 22.2], [-8.64, 4.58, 22.2], [-8.62, 0.04, 24.32], [-6.46, 1.56, 24.39], [-6.52, 3.04, 26.61], [-8.67, 4.53, 26.41], [-8.73, 5.99, 28.55], [-6.6, 1.59, 28.78], [-4.32, 0.48, 7.63], [-2.15, 1.69, 6.9], [-2.16, 3.07, 9.12], [-4.32, 4.6, 9.29], [-4.32, 0.04, 11.45], [-2.16, 1.57, 11.36], [-2.16, 3.06, 13.56], [-4.32, 4.58, 13.56], [-4.32, 0.0, 15.72], [-2.16, 1.53, 15.72], [-2.16, 3.06, 17.88], [-4.32, 4.58, 17.88], [-4.32, 0.0, 20.04], [-2.16, 1.53, 20.04], [-2.16, 3.06, 22.2], [-4.32, 4.58, 22.2], [-4.33, 0.0, 24.33], [-2.18, 1.55, 24.38], [-2.11, 3.03, 26.58], [-4.32, 4.54, 26.47], [-4.28, 0.21, 28.33], [-2.0, 1.56, 28.73], [-12.96, 0.48, 7.63], [-10.8, 1.69, 6.9], [-10.8, 3.07, 9.12], [-12.96, 4.6, 9.29], [-12.96, 0.04, 11.45], [-10.8, 1.57, 11.36], [-10.8, 3.06, 13.56], [0.0, 4.58, 13.56], [0.0, 0.0, 15.72], [-10.8, 1.53, 15.72], [-10.8, 3.06, 17.88], [0.0, 4.58, 17.88], [0.0, 0.0, 20.04], [-10.8, 1.53, 20.04], [-10.8, 3.06, 22.2], [0.0, 4.58, 22.2], [-0.02, 0.04, 24.32], [-10.8, 1.52, 24.34], [-10.82, 3.03, 26.51], [-12.96, 4.56, 26.43], [-12.86, 5.85, 28.68], [-10.82, 1.54, 28.65], [-4.56, 1.37, 49.11], [-7.8, 2.34, 49.11], [-7.8, 4.06, 47.9], [-4.56, 5.76, 47.9], [-4.56, 2.58, 48.06], [-7.8, 1.13, 48.06], [-5.73, 3.75, 48.08], [-6.62, 6.08, 48.07], [-3.38, 3.75, 48.08], [-2.49, 6.08, 48.08], [-7.8, 2.11, 46.71], [-4.55, 1.6, 46.71], [-7.8, 4.56, 45.87], [-4.56, 5.26, 45.87], [-4.56, 1.12, 44.66], [-7.8, 2.59, 44.66], [-7.8, 5.66, 44.66], [-4.56, 4.17, 44.66], [-2.52, 0.64, 44.66], [-3.35, 3.08, 44.65], [-6.6, 0.64, 44.66], [-5.76, 3.08, 44.66], [-4.56, 5.24, 43.44], [-7.8, 4.59, 43.44], [-4.56, 1.53, 42.58], [-7.79, 2.18, 42.58], [-7.8, 4.15, 41.36], [-4.56, 5.67, 41.36], [-4.56, 2.61, 41.36], [-7.8, 1.11, 41.36], [-5.75, 3.71, 41.36], [-6.6, 0.01, 41.36], [-3.36, 3.71, 41.36], [-2.52, 0.01, 41.37], [-7.8, 2.18, 40.14], [-4.56, 1.53, 40.14], [-7.8, 4.59, 39.29], [-4.55, 5.24, 39.29], [-4.56, 1.1, 38.07], [-7.8, 2.61, 38.07], [-7.8, 5.66, 38.07], [-4.56, 4.16, 38.07], [-2.51, 0.65, 38.07], [-3.36, 3.07, 38.06], [-6.6, 0.65, 38.07], [-5.76, 3.06, 38.07], [-4.56, 5.24, 36.85], [-7.8, 4.59, 36.85], [-4.56, 1.53, 35.99], [-7.79, 2.18, 35.99], [-7.8, 4.16, 34.78], [-4.55, 5.67, 34.79], [-4.56, 2.63, 34.79], [-7.8, 1.12, 34.76], [-5.76, 3.71, 34.79], [-6.59, 0.02, 34.77], [-3.35, 3.71, 34.8], [-2.52, 0.02, 34.78], [-7.81, 2.21, 33.55], [-4.55, 1.54, 33.58], [-7.82, 4.59, 32.72], [-4.54, 5.22, 32.75], [-4.57, 1.1, 31.58], [-7.79, 2.68, 31.48], [-7.78, 5.67, 31.5], [-4.56, 4.21, 31.46], [-2.53, 0.66, 31.6], [-3.39, 3.07, 31.41], [-6.59, 0.66, 31.67], [-5.75, 3.1, 31.52], [-4.56, 5.39, 30.35], [-1.26, 4.59, 30.27], [-11.04, 1.37, 49.11], [-1.32, 2.34, 49.11], [-1.32, 4.06, 47.9], [-11.04, 5.76, 47.9], [-11.04, 2.58, 48.06], [-1.32, 1.13, 48.06], [-12.21, 3.75, 48.08], [-0.14, 6.08, 48.07], [-9.87, 3.75, 48.08], [-8.97, 6.08, 48.08], [-1.32, 2.11, 46.71], [-11.04, 1.6, 46.71], [-1.32, 4.56, 45.87], [-11.04, 5.26, 45.87], [-11.04, 1.12, 44.66], [-1.32, 2.59, 44.66], [-1.32, 5.66, 44.66], [-11.04, 4.17, 44.66], [-9.0, 0.64, 44.66], [-9.84, 3.08, 44.65], [-0.11, 0.64, 44.66], [-12.24, 3.08, 44.66], [-11.04, 5.24, 43.44], [-1.32, 4.59, 43.44], [-11.04, 1.53, 42.58], [-1.31, 2.18, 42.58], [-1.31, 4.15, 41.36], [-11.04, 5.67, 41.36], [-11.04, 2.61, 41.36], [-1.32, 1.11, 41.36], [-12.24, 3.71, 41.36], [-0.12, 0.01, 41.36], [-9.84, 3.71, 41.36], [-9.0, 0.01, 41.37], [-1.32, 2.18, 40.14], [-11.04, 1.53, 40.14], [-1.32, 4.59, 39.29], [-11.03, 5.24, 39.29], [-11.04, 1.1, 38.07], [-1.32, 2.61, 38.07], [-1.31, 5.66, 38.07], [-11.04, 4.16, 38.07], [-8.99, 0.65, 38.07], [-9.84, 3.07, 38.06], [-0.11, 0.65, 38.07], [-12.24, 3.06, 38.07], [-11.04, 5.24, 36.85], [-1.32, 4.59, 36.85], [-11.04, 1.53, 35.99], [-1.31, 2.18, 35.99], [-1.31, 4.16, 34.77], [-11.04, 5.66, 34.76], [-11.04, 2.6, 34.76], [-1.32, 1.12, 34.75], [-12.24, 3.7, 34.76], [-0.11, 0.02, 34.75], [-9.84, 3.7, 34.78], [-9.0, 0.02, 34.76], [-1.32, 2.21, 33.54], [-11.03, 1.52, 33.54], [-1.32, 4.59, 32.71], [-11.03, 5.21, 32.69], [-11.04, 1.07, 31.46], [-1.33, 2.66, 31.45], [-1.34, 5.66, 31.47], [-11.05, 4.15, 31.43], [-8.96, 0.7, 31.4], [-9.84, 3.05, 31.45], [-0.15, 0.69, 31.41], [-12.23, 3.02, 31.44], [-11.1, 5.26, 30.26], [-7.83, 4.61, 30.28]], "largest_force_eV_per_A": 0.061}, "run_times": ["structure search with the learned potential PET-MAD and D3 (210 atoms): 623 s on 16 vCPUs (AMD EPYC).", "r²SCAN+rVV10 potentials and edges of a bulk crystal in our DFT code, 2 runs (2 to 12 atoms): 5 to 6 s each on 16 vCPUs (AMD EPYC, Intel Xeon).", "HSE06 band edges of a bulk crystal in our DFT code, 2 runs (2 to 12 atoms): 9 to 11 s each on 16 vCPUs (AMD EPYC, Intel Xeon).", "r²SCAN+rVV10 relaxation of a slab in our DFT code, 3 runs (66 to 210 atoms): 102 to 1,489 s each on 16 vCPUs (AMD EPYC).", "r²SCAN+rVV10 single point of a slab in our DFT code, 3 runs (66 to 210 atoms): 50 to 345 s each on 16 vCPUs (AMD EPYC, Intel Xeon)."]}